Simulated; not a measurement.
{"material": "Pnma Pd₃B(010) on Pnma LaInO₃(110)", "family": "metals on semiconductors and insulators", "design": {"substrate": "LaInO3", "film": "Pd3B", "fit": 1}, "method": "One abrupt interface between two stoichiometric slabs in vacuum, at 0 K, with the film strained to the substrate. Each crystal was relaxed beforehand in r²SCAN+rVV10 in VASP. The learned potential PET-MAD ranked its faces and endings, and with D3 chose the arrangement, and but for a ferromagnet set the film's thinning and inner displacements and each slab's far face, which DFT holds as they are. r²SCAN+rVV10 in our DFT code (PAW, 480 eV, dipole correction) relaxed up to 6 Å on each side of the interface, and the same atoms of each slab alone, for up to three pairs of endings. The values are those of the pair with the highest work of separation less what its two cuts cost in the potential. Band edges are those of the unstrained bulk crystals in HSE06, plus any spin–orbit shift from r²SCAN in VASP, lined up by the atoms' potentials in each slab's middle, and followed to the interface along any field there.", "check_against_measurements": {"summary": "The barriers were compared with published measurements on 249 pairs, whatever face was measured and with a pair's two barriers related by its measured gap, and were 0.45 eV off for electrons and 0.53 for holes (root mean square), with the largest misses on wide gaps. Their differences between two substrates under one metal beat predicting none, though for electrons only narrowly without the gaps of over 5 eV, but those between two metals on one substrate didn't: they were 0.44 eV off against 0.38, though 70% of those measured at 0.2 eV or more had the right sign. The works were compared with those of 62 pairs, mostly from liquid drops on ceramics or glass and then raised by 28% (the median by which the solid metals' calculated surface energies exceed their liquids' measured surface tensions), and were 0.76 J/m² too high on average, most of all on nitrides, SiC and diamond, and their differences were worse than predicting none (1.04 against 0.54 J/m²). The dipole is unchecked. Where two metals' barriers were calculated to differ by 0.65 eV or more, the measured difference was typically a third of that, so a ranking of metals is the calculation's, and may not hold in real contacts. The 25 electron barriers that were calculated at 0.6 eV or less, with 1.5 eV or more for holes, were 0.5 eV too low on average. About a fifth of the library was added after this comparison: most of its magnets, ordered alloys and semimetals, every crystal of over 24 atoms, and those with Pr, Nd or a noble gas. Eleven electron barriers with those metals, seven of them Cr's, were then 0.77 eV off, or 0.43 without Cr on BN, which was 2.2 eV too low. Three more were stopped unfinished.", "properties": {"electron barrier": {"bar": "missed, with an error in a change of substrate of 0.63 eV, against a bar of 0.40 and 1.31 for predicting no change", "least_change_taken_as_resolved": "0.65 eV"}, "hole barrier": {"bar": "missed, with an error in a change of substrate of 0.80 eV, against a bar of 0.40 and 1.71 for predicting no change", "least_change_taken_as_resolved": "0.8 eV"}}, "failed": {"a barrier's change between two metals on one substrate": "an error of 0.44 eV, against a bar of 0.40 and 0.38 for predicting no change", "work of separation": "an error in a change of 1.04 J/m², against a bar of 0.45 and 0.54 for predicting no change"}}, "known_limit": "An outer plane is only partly filled on LaInO₃(110) (which keeps O₂ of a plane of LaO₄). Such a face's bare levels may be far from a real surface's, and so may the line-up where the crystals hardly bond. Against measurements of liquid metals on crystals with a gap, this method's works of separation did worse than predicting no change. They are those of ideal, clean faces, and can be many times the measured ones, above all on diamond, SiC and nitrides. Where a line on other endings gives only their values, their warnings weren't printed. Such an ending may have a field, charge in its bands, next to no gap or rearranged atoms, as about half of those in a test of junctions did.", "warnings": ["Nothing tests whether the two crystals would react, or whether this interface could be grown. Other faces, endings or oxygen contents can give very different values."], "caution": "Some of these results are doubtful; see the notes after them.", "substrate": {"formula": "LaInO3", "space_group": "Pnma", "lattice_lengths_A": [5.941, 8.227, 5.723], "face": "(110)", "cells_in_the_ending": 1, "outer_planes_before_relaxing": "La, O₂ at 0.4 Å, O at 0.8 Å, In₂ at 1.5 Å", "hse06_gap_eV": 4.35, "spin_orbit_coupling_included": true, "bare_ionisation_energy_eV": 5.92, "bare_electron_affinity_eV": 1.57}, "film": {"formula": "Pd3B", "space_group": "Pnma", "lattice_lengths_A": [5.474, 7.608, 4.852], "face": "(010)", "cells_in_the_ending": 1, "outer_planes_before_relaxing": "Pd₂, Pd₂B₂ at 1.4 Å, Pd₂ at 2.7 Å", "bare_work_function_eV": 4.78}, "fit": "2 cells of Pd₃B(010) on 1 of LaInO₃(110), with [100] along [001], in 58.1 Å² and 144 atoms; the film is strained by +4.6% and +4.6% in the plane and −4.3% along its normal", "values": {"electron_barrier_eV": 2.09, "hole_barrier_eV": 2.26, "work_of_separation_J_per_m2": 1.39, "shortest_distance_across_A": 2.12, "interface_dipole_eV": 1.12}, "standard_errors": {}, "definitions": {"electron_barrier_eV": "The substrate's conduction edge less the Fermi level.", "hole_barrier_eV": "The Fermi level less the substrate's valence edge.", "work_of_separation_J_per_m2": "The energy to part the interface into two relaxed slabs, with the film still strained.", "shortest_distance_across_A": "The shortest distance between an atom of the substrate and one of the film.", "interface_dipole_eV": "How far joining raises the film's levels against the substrate's, from where a common vacuum level puts them."}, "search": ["the learned potential PET-MAD, with D3's dispersion, relaxed 64 placings of 2 pairs of endings, and has a work of separation of 1.38 J/m² for this one", "LaInO₃ ends, before relaxing and in one cell of its face, in La, O₂ at 0.4 Å, O at 0.8 Å, In₂ at 1.5 Å", "Pd₃B ends, before relaxing and in one cell of its face, in Pd₂, Pd₂B₂ at 1.4 Å, Pd₂ at 2.7 Å"], "other_endings": ["in the same DFT with LaInO₃ ending in O₂, LaO at 0.6 Å, In₂ at 1.4 Å, LaO at 2.2 Å, which ranks 0.09 J/m² behind: electron barrier 1.75 eV, hole barrier 2.60 eV, dipole +0.46 eV and work of separation 1.32 J/m²"], "bonding": "shortest distance across 2.12 Å (Pd–O, the film's atom first); contacts within 1.17 times their covalent radii and 0.7 Å of both atoms' shortest: Pd–O 6.9 per nm² at 2.12–2.26 Å, Pd–In 3.4 per nm² at 2.69–2.90 Å, Pd–La 5.2 per nm² at 3.04–3.46 Å, B–La 1.7 per nm² at 3.33 Å", "structure": {"cell_A": [[5.723, 0.0, 0.0], [0.0, 10.147, 0.0], [0.0, 0.0, 48.0]], "symbols": "La O O O In In O La O O O O La O In In O La O O O O La O In In O La O O O O La O In In O La O O O O La O In In O La O O O O La O In In O La O O O O La O In In O La O O O O La O In In O O O La Pd Pd Pd Pd B B Pd Pd Pd Pd Pd Pd B B Pd Pd Pd Pd Pd Pd B B Pd Pd Pd Pd Pd Pd B B Pd Pd Pd Pd Pd Pd B B Pd Pd Pd Pd Pd Pd B B Pd Pd Pd Pd Pd Pd B B Pd Pd Pd Pd Pd Pd B B Pd Pd", "substrate_atoms": 80, "positions_from_the_learned_potential_A": [[5.61, 0.5, 7.09], [0.74, 8.51, 7.26], [3.37, 0.25, 7.37], [4.89, 2.65, 7.7], [2.99, 2.07, 8.43], [0.01, 7.11, 8.47], [1.12, 0.95, 9.01], [2.65, 9.03, 9.23], [2.22, 3.76, 9.31], [4.75, 5.68, 9.51], [1.71, 6.88, 9.68], [4.95, 8.64, 9.76], [5.67, 3.45, 9.75], [3.94, 1.29, 10.16], [5.69, 0.26, 10.8], [2.88, 5.36, 10.6], [1.72, 9.36, 11.4], [0.08, 7.17, 11.71], [0.63, 2.09, 11.73], [4.0, 3.94, 11.84], [1.17, 5.04, 11.96], [3.5, 6.85, 12.13], [2.93, 1.81, 12.22], [4.6, 9.77, 12.51], [2.86, 8.69, 13.12], [0.0, 3.62, 13.12], [1.12, 7.6, 13.78], [2.77, 5.47, 14.07], [2.21, 0.37, 14.1], [4.6, 2.17, 14.28], [1.74, 3.33, 14.37], [5.07, 5.13, 14.54], [5.63, 0.03, 14.58], [3.98, 8.05, 14.86], [0.0, 6.96, 15.53], [2.86, 1.88, 15.53], [1.74, 5.86, 16.19], [0.09, 3.74, 16.47], [0.65, 8.78, 16.51], [3.98, 0.43, 16.69], [1.12, 1.59, 16.77], [3.52, 3.39, 16.95], [2.95, 8.44, 16.99], [4.6, 6.31, 17.27], [2.86, 5.22, 17.94], [0.0, 0.14, 17.94], [1.12, 4.12, 18.6], [2.77, 2.0, 18.88], [2.21, 7.04, 18.92], [4.6, 8.84, 19.1], [1.74, 10.0, 19.18], [5.07, 1.65, 19.36], [5.63, 6.7, 19.4], [3.98, 4.57, 19.68], [0.0, 3.48, 20.34], [2.86, 8.55, 20.34], [1.72, 2.39, 20.99], [0.08, 0.23, 21.32], [0.65, 5.3, 21.34], [4.04, 7.13, 21.47], [1.13, 8.24, 21.58], [3.49, 10.09, 21.7], [2.97, 5.01, 21.82], [4.57, 2.81, 22.02], [2.86, 1.75, 22.68], [0.03, 6.82, 22.86], [1.15, 0.69, 23.4], [2.83, 8.69, 23.66], [2.25, 3.5, 23.87], [4.56, 5.33, 23.76], [1.93, 6.47, 23.83], [5.09, 8.43, 24.08], [5.62, 3.19, 24.13], [4.09, 1.03, 24.33], [0.07, 10.07, 25.16], [2.92, 5.17, 25.12], [2.04, 9.44, 25.73], [0.56, 1.86, 26.04], [4.15, 3.64, 26.02], [2.83, 1.56, 26.21], [3.51, 6.47, 40.91], [0.64, 6.23, 40.9], [1.97, 8.92, 40.25], [4.83, 8.85, 40.25], [3.4, 5.13, 39.44], [0.53, 7.57, 39.43], [5.04, 6.09, 38.48], [2.18, 6.61, 38.48], [3.21, 9.17, 37.58], [0.35, 8.61, 37.58], [0.92, 5.87, 36.19], [3.78, 6.85, 36.19], [4.69, 9.87, 36.2], [1.84, 7.89, 36.19], [0.19, 8.53, 34.87], [3.05, 9.3, 34.88], [2.18, 6.76, 33.88], [5.05, 5.98, 33.87], [1.46, 9.42, 32.56], [4.32, 8.44, 32.55], [3.41, 5.41, 32.55], [0.54, 7.4, 32.56], [5.05, 6.04, 31.22], [2.16, 6.83, 31.25], [3.03, 9.41, 30.12], [0.16, 8.51, 30.1], [0.94, 5.83, 28.81], [3.85, 6.82, 28.81], [4.8, 0.08, 29.27], [1.96, 7.65, 29.34], [1.73, 8.64, 27.66], [4.62, 9.17, 27.61], [3.51, 1.39, 40.91], [0.64, 1.16, 40.9], [1.97, 3.85, 40.25], [4.83, 3.78, 40.25], [3.4, 0.06, 39.44], [0.53, 2.5, 39.43], [5.04, 1.02, 38.48], [2.18, 1.54, 38.48], [3.21, 4.09, 37.58], [0.35, 3.53, 37.58], [0.92, 0.8, 36.19], [3.78, 1.77, 36.19], [4.69, 4.79, 36.2], [1.84, 2.81, 36.19], [0.19, 3.45, 34.87], [3.05, 4.22, 34.88], [2.18, 1.69, 33.88], [5.05, 0.91, 33.87], [1.46, 4.34, 32.56], [4.32, 3.36, 32.55], [3.41, 0.34, 32.55], [0.54, 2.33, 32.56], [5.05, 0.9, 31.25], [2.16, 1.72, 31.26], [3.03, 4.32, 30.31], [0.17, 3.49, 30.27], [0.96, 0.97, 28.89], [3.74, 1.96, 29.01], [4.74, 4.84, 29.03], [1.76, 3.08, 28.9], [0.15, 3.43, 27.6], [3.04, 4.39, 27.69]], "relaxed_positions_A": [[5.61, 0.5, 7.09], [0.74, 8.51, 7.26], [3.37, 0.25, 7.37], [4.89, 2.65, 7.7], [2.99, 2.07, 8.43], [0.01, 7.11, 8.47], [1.12, 0.95, 9.01], [2.65, 9.03, 9.23], [2.22, 3.76, 9.31], [4.75, 5.68, 9.51], [1.71, 6.88, 9.68], [4.95, 8.64, 9.76], [5.67, 3.45, 9.75], [3.94, 1.29, 10.16], [5.69, 0.26, 10.8], [2.88, 5.36, 10.6], [1.72, 9.36, 11.4], [0.08, 7.17, 11.71], [0.63, 2.09, 11.73], [4.0, 3.94, 11.84], [1.17, 5.04, 11.96], [3.5, 6.85, 12.13], [2.93, 1.81, 12.22], [4.6, 9.77, 12.51], [2.86, 8.69, 13.12], [0.0, 3.62, 13.12], [1.12, 7.6, 13.78], [2.77, 5.47, 14.07], [2.21, 0.37, 14.1], [4.6, 2.17, 14.28], [1.74, 3.33, 14.37], [5.07, 5.13, 14.54], [5.63, 0.03, 14.58], [3.98, 8.05, 14.86], [0.0, 6.96, 15.53], [2.86, 1.88, 15.53], [1.74, 5.86, 16.19], [0.09, 3.74, 16.47], [0.65, 8.78, 16.51], [3.98, 0.43, 16.69], [1.12, 1.59, 16.77], [3.52, 3.39, 16.95], [2.95, 8.44, 16.99], [4.6, 6.31, 17.27], [2.86, 5.22, 17.94], [0.0, 0.14, 17.94], [1.12, 4.12, 18.6], [2.77, 2.0, 18.88], [2.21, 7.04, 18.92], [4.6, 8.84, 19.1], [1.74, 10.0, 19.18], [5.07, 1.65, 19.36], [5.63, 6.7, 19.4], [3.98, 4.57, 19.68], [0.0, 3.48, 20.34], [2.86, 8.55, 20.34], [1.71, 2.4, 21.02], [0.08, 0.22, 21.29], [0.64, 5.29, 21.38], [4.03, 7.14, 21.5], [1.14, 8.24, 21.61], [3.5, 10.08, 21.7], [2.97, 5.01, 21.8], [4.55, 2.83, 22.02], [2.86, 1.74, 22.68], [0.03, 6.81, 22.87], [1.15, 0.69, 23.42], [2.83, 8.68, 23.64], [2.26, 3.46, 23.95], [4.56, 5.31, 23.78], [1.93, 6.46, 23.86], [5.09, 8.4, 24.13], [5.63, 3.18, 24.1], [4.1, 1.03, 24.34], [0.07, 10.06, 25.17], [2.95, 5.17, 25.13], [2.06, 9.45, 25.74], [0.54, 1.85, 26.08], [4.18, 3.65, 26.07], [2.81, 1.58, 26.16], [3.46, 6.47, 40.93], [0.6, 6.24, 40.93], [1.92, 8.92, 40.27], [4.79, 8.86, 40.27], [3.35, 5.13, 39.46], [0.49, 7.57, 39.46], [4.99, 6.09, 38.5], [2.13, 6.61, 38.51], [3.17, 9.17, 37.6], [0.31, 8.61, 37.6], [0.87, 5.88, 36.22], [3.73, 6.85, 36.22], [4.65, 9.87, 36.22], [1.79, 7.89, 36.22], [0.15, 8.53, 34.9], [3.0, 9.3, 34.9], [2.13, 6.76, 33.9], [5.01, 5.99, 33.9], [1.41, 9.42, 32.58], [4.27, 8.44, 32.58], [3.36, 5.42, 32.58], [0.49, 7.41, 32.58], [5.02, 6.05, 31.25], [2.13, 6.83, 31.26], [3.0, 9.4, 30.13], [0.14, 8.52, 30.14], [0.93, 5.81, 28.88], [3.84, 6.8, 28.87], [4.79, 0.07, 29.29], [1.92, 7.64, 29.33], [1.68, 8.68, 27.69], [4.58, 9.14, 27.63], [3.46, 1.4, 40.93], [0.6, 1.16, 40.93], [1.92, 3.85, 40.27], [4.79, 3.78, 40.27], [3.35, 0.06, 39.46], [0.49, 2.5, 39.46], [4.99, 1.02, 38.5], [2.13, 1.54, 38.51], [3.17, 4.1, 37.6], [0.31, 3.54, 37.6], [0.87, 0.8, 36.22], [3.73, 1.78, 36.22], [4.65, 4.8, 36.22], [1.79, 2.82, 36.22], [0.15, 3.46, 34.9], [3.0, 4.23, 34.9], [2.13, 1.69, 33.9], [5.01, 0.91, 33.9], [1.41, 4.35, 32.58], [4.27, 3.37, 32.58], [3.36, 0.34, 32.58], [0.49, 2.33, 32.58], [5.02, 0.89, 31.27], [2.14, 1.72, 31.29], [3.01, 4.31, 30.32], [0.16, 3.5, 30.3], [0.94, 0.97, 28.92], [3.72, 1.94, 29.04], [4.72, 4.83, 29.04], [1.72, 3.06, 28.93], [0.08, 3.42, 27.63], [2.98, 4.38, 27.7]], "largest_force_eV_per_A": 0.054}, "notes_on_the_results": {"warnings": ["The interface has rearranged, moving an atom of Pd in Pd₃B by 1.6 Å. The work includes that, and another search could end elsewhere."]}, "run_times": ["structure search with the learned potential PET-MAD and D3 (144 atoms): 433 s on 16 vCPUs (Intel Xeon).", "r²SCAN+rVV10 potentials and edges of a bulk crystal in our DFT code (20 atoms): 13 s on 16 vCPUs (AMD EPYC).", "HSE06 band edges of a bulk crystal in our DFT code (20 atoms): 16 s on 60 vCPUs (AMD EPYC).", "r²SCAN+rVV10 relaxation of a slab in our DFT code, 5 runs (64 to 144 atoms): 93 to 932 s each on 16 vCPUs (AMD EPYC, Intel Xeon).", "r²SCAN+rVV10 single point of a slab in our DFT code, 5 runs (64 to 144 atoms): 78 to 493 s each on 16 vCPUs (AMD EPYC)."]}